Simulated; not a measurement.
{"material": "amorphous Si₆₄Mg₃₆ oxynitride with 12% N", "family": "silicate, aluminate and oxynitride glasses", "design": {"Al": 0, "Mg": 36, "Sr": 0, "La": 0, "Y": 0, "Sc": 0, "Ta": 0, "Ti": 0, "nitrogen": 12}, "nominal_atomic_percent": {"Si": 25.13, "Mg": 14.13, "O": 53.45, "N": 7.29}, "method": "One small cell of this glass, which a learned potential quenched from the melt. r²SCAN in the DFT code relaxed the atoms without spin, in a cell whose volume the potential had set, and HSE06 was run on the result. A gap lies between a cell's highest filled and lowest empty levels at Γ, so tail and defect states count. The formation energy is from the elements' crystals and O₂ and N₂ molecules, with no correction. The quench is many orders of magnitude faster than any real melt's, and the glass has no hydrogen or pores, so a deposited film may be denser or lighter. This composition may crystallise, unmix or lose nitrogen when it is really melted.", "check_against_measurements": "None of these values has been checked against measurements.", "atoms_in_the_cell": {"Mg": 11, "N": 6, "O": 42, "Si": 20}, "shows_crystalline_order": false, "formation_energy_ev_per_atom": -2.654, "r2scan_gap_ev": 3.373, "hse06_gap_ev": 4.286, "relaxation": {"converged": true, "steps": 6, "energy_change_ev": -0.068, "largest_force_left_ev_per_angstrom": 0.036}, "structure_from_the_learned_potential": {"cubic_cell_side_angstrom": 10.053, "positions_angstrom": {"Mg": [[7.111, 1.197, 1.464], [6.227, 7.701, 6.635], [9.188, 5.816, 7.922], [0.263, 1.932, 3.918], [2.316, 9.986, 3.333], [6.21, 8.391, 9.531], [4.846, 8.327, 3.466], [4.47, 6.42, 1.34], [9.355, 3.257, 6.798], [7.114, 2.486, 4.733], [4.745, 3.355, 9.926]], "N": [[5.272, 2.087, 1.531], [4.999, 6.578, 9.172], [8.663, 5.554, 2.13], [1.986, 1.318, 8.056], [4.824, 2.415, 8.143], [6.514, 4.118, 9.168]], "O": [[0.488, 1.799, 0.151], [1.185, 5.574, 3.032], [3.506, 1.826, 5.867], [6.641, 3.855, 3.001], [4.438, 4.523, 1.494], [8.832, 8.897, 4.479], [8.88, 3.231, 3.831], [2.79, 5.421, 7.519], [7.43, 6.754, 0.021], [7.257, 3.23, 6.557], [7.156, 0.755, 3.472], [6.17, 7.162, 2.193], [2.015, 6.602, 5.272], [2.192, 1.938, 3.633], [3.476, 9.078, 4.72], [4.039, 7.561, 6.834], [1.141, 9.387, 9.96], [2.339, 4.053, 5.276], [3.951, 9.691, 2.301], [0.057, 7.357, 8.443], [0.764, 6.918, 0.86], [6.274, 8.552, 4.868], [1.636, 9.305, 6.457], [0.607, 4.251, 0.909], [3.456, 6.948, 2.953], [7.423, 1.558, 8.476], [4.469, 3.28, 3.967], [7.517, 0.611, 5.954], [8.446, 2.905, 1.217], [5.82, 9.905, 0.522], [8.664, 8.23, 1.979], [0.18, 0.329, 2.811], [4.098, 9.927, 7.303], [9.365, 3.791, 8.734], [1.091, 8.156, 3.361], [9.487, 0.148, 7.696], [3.156, 1.054, 0.305], [0.261, 4.977, 6.535], [2.631, 7.494, 9.176], [0.298, 1.724, 5.9], [7.037, 9.01, 7.894], [7.229, 6.232, 7.542]], "Si": [[3.66, 1.463, 7.443], [1.687, 0.841, 9.674], [6.505, 5.747, 8.941], [6.472, 2.888, 7.987], [5.109, 3.44, 2.484], [0.832, 0.606, 6.966], [2.028, 6.815, 3.659], [9.727, 3.178, 0.11], [7.402, 9.68, 4.623], [3.251, 8.966, 6.28], [8.211, 3.946, 2.536], [1.803, 5.264, 6.188], [9.691, 8.906, 3.09], [4.508, 0.618, 1.168], [3.61, 6.678, 8.19], [3.08, 2.778, 4.664], [7.87, 0.286, 7.555], [0.309, 5.628, 1.689], [1.063, 7.799, 9.557], [7.683, 6.919, 1.673]]}}, "structure_relaxed_by_dft": {"cubic_cell_side_angstrom": 10.053, "positions_angstrom": {"Mg": [[7.09, 1.195, 1.479], [6.233, 7.711, 6.634], [9.174, 5.839, 7.886], [0.286, 1.947, 3.892], [2.328, 9.987, 3.342], [6.186, 8.411, 9.504], [4.843, 8.33, 3.49], [4.479, 6.41, 1.353], [9.37, 3.239, 6.81], [7.131, 2.497, 4.746], [4.751, 3.348, 9.926]], "N": [[5.241, 2.08, 1.54], [4.995, 6.585, 9.189], [8.658, 5.546, 2.099], [1.981, 1.335, 8.048], [4.818, 2.444, 8.113], [6.517, 4.127, 9.178]], "O": [[0.503, 1.788, 0.184], [1.189, 5.557, 3.033], [3.497, 1.766, 5.85], [6.63, 3.864, 2.972], [4.411, 4.515, 1.5], [8.828, 8.908, 4.478], [8.874, 3.233, 3.81], [2.779, 5.438, 7.539], [7.421, 6.773, 0.01], [7.271, 3.255, 6.557], [7.155, 0.769, 3.481], [6.174, 7.153, 2.21], [2.027, 6.573, 5.273], [2.212, 1.94, 3.611], [3.485, 9.081, 4.738], [4.036, 7.574, 6.843], [1.115, 9.389, 9.939], [2.346, 4.02, 5.305], [3.954, 9.666, 2.299], [0.031, 7.367, 8.443], [0.774, 6.916, 0.855], [6.279, 8.574, 4.874], [1.641, 9.319, 6.458], [0.613, 4.24, 0.915], [3.457, 6.943, 2.963], [7.406, 1.56, 8.464], [4.492, 3.268, 3.99], [7.526, 0.633, 5.951], [8.445, 2.899, 1.214], [5.818, 9.914, 0.522], [8.664, 8.224, 1.986], [0.215, 0.307, 2.823], [4.101, 9.933, 7.331], [9.381, 3.774, 8.733], [1.089, 8.133, 3.374], [9.49, 0.175, 7.698], [3.151, 1.019, 0.303], [0.267, 4.966, 6.538], [2.612, 7.513, 9.165], [0.31, 1.717, 5.871], [7.056, 9.01, 7.884], [7.203, 6.23, 7.534]], "Si": [[3.665, 1.47, 7.442], [1.69, 0.835, 9.662], [6.502, 5.752, 8.938], [6.47, 2.907, 7.982], [5.086, 3.437, 2.487], [0.836, 0.616, 6.953], [2.025, 6.798, 3.668], [9.735, 3.171, 0.11], [7.407, 9.697, 4.627], [3.258, 8.985, 6.298], [8.196, 3.945, 2.522], [1.812, 5.246, 6.203], [9.701, 8.892, 3.102], [4.499, 0.608, 1.173], [3.606, 6.695, 8.199], [3.097, 2.757, 4.668], [7.87, 0.298, 7.551], [0.312, 5.622, 1.685], [1.045, 7.806, 9.543], [7.677, 6.919, 1.657]]}}, "run_times": ["a learned potential's quench at 7 K/ps in LAMMPS, 4 melts to a run, 4 runs (398 to 402 atoms): 3,398 to 5,217 s each on 4 vCPUs (AMD EPYC).", "a learned potential's quench of 6 small cells in LAMMPS (79 atoms): 239 s on 4 vCPUs (AMD EPYC).", "r²SCAN relaxation, 6 runs (79 to 82 atoms): 17 to 56 s each on 16 vCPUs (AMD EPYC, Intel Xeon).", "r²SCAN single point, 6 runs (79 to 82 atoms): 6 to 11 s each on 16 vCPUs (Intel Xeon).", "HSE06 single point, 6 runs (79 to 82 atoms): 19 to 32 s each on 16 vCPUs (Intel Xeon)."]}